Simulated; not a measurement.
{"material": "F-43m BeTe(110) on Pmc2₁ AlInN₂(100) [wurtzite (11-20)]", "family": "junctions of semiconductors and insulators", "design": {"substrate": "AlInN2", "film": "BeTe", "fit": 1}, "method": "One abrupt interface between two stoichiometric slabs in vacuum, at 0 K, with the film strained to the substrate. Indices are on the axes of each space group's standard setting. Each crystal was relaxed beforehand in r²SCAN+rVV10 in VASP. The learned potential PET-MAD ranked its faces and endings, and with D3 chose the arrangement, and but for magnetic metals and some other magnets set the film's thinning and inner displacements and each slab's far face, which DFT holds as they are. r²SCAN+rVV10 in our DFT code (PAW, 480 eV, dipole correction) relaxed up to 6 Å on each side of the interface, and the same atoms of each slab alone, for up to three pairs of endings. The values are those of the pair with the highest work of separation less the cost of its two cuts, which is the potential's less what the bare slabs gain in DFT. Band edges are those of the unstrained bulk crystals in HSE06, plus any spin–orbit shift from r²SCAN in VASP, lined up by the atoms' potentials in each slab's middle, and followed to the interface along any field there.", "check_against_measurements": {"summary": "The valence offsets were compared with published measurements on 103 pairs, whatever face was measured, and the conduction offsets on 40, many of them derived from measured gaps. They were 0.91 and 0.93 eV off (root mean square). Half of the valence offsets were within 0.38 eV, but 19 missed by over 1 eV, and the worst by 3.9 eV. Sorted afterwards, those with a face that is said to be made neutral by a partly filled plane, or with a warning of a field, did no better than predicting no change, and those with a gap of over 6 eV were about 1.2 eV off. The work and the dipole are unchecked. About a fifth of the library was added after this comparison: most of its magnets, ordered alloys and semimetals, every crystal of over 24 atoms, and those with Pr, Nd or a noble gas.", "properties": {"valence offset": {"bar": "missed, with a mean error in a change of 0.92 eV, against a bar of 0.35 and 1.76 for predicting no change", "least_change_taken_as_resolved": "0.95 eV"}, "conduction offset": {"bar": "missed, with a mean error in a change of 0.70 eV, against a bar of 0.35 and 1.42 for predicting no change", "least_change_taken_as_resolved": "0.95 eV"}}}, "known_limit": "Our DFT code often warns that a k-mesh, which is shifted off Γ, lacks the crystal's symmetry. For 107 bulk crystals with that warning, the HSE06 gaps were within 0.1 eV of VASP's. Its effect on the slabs is untested.", "warnings": ["Under this face, AlInN₂'s ordered cell has planes with unlike shares of In and Al, where a random alloy's are alike. So its bare levels and the values belong to this ordering and ending, and needn't be the alloy's.", "AlInN₂ is a small ordered cell, which stands for a crystal whose mixed atoms are usually disordered. Its gap and band edges may differ from a random one's by a few tenths of an eV.", "Nothing tests how far the two crystals would react in time, or whether this interface could be grown. Other faces, endings or oxygen contents can give very different values."], "caution": "Some of these results are doubtful; see the notes after them.", "substrate": {"formula": "AlInN2", "space_group": "Pmc2_1", "lattice_lengths_A": [3.288, 5.762, 5.368], "face": "(100)", "cells_in_the_ending": 1, "outer_planes_before_relaxing": "In₂N₂, Al₂N₂ at 1.6 Å", "on_the_relaxed_bare_face": "each element's outermost atom lies at a depth of 0.0 Å for N, 0.0 Å for In and 1.6 Å for Al", "hse06_gap_eV": 2.51, "r2scan_rvv10_gap_without_spin_orbit_coupling_eV": 1.75, "spin_orbit_coupling_included": true, "bare_ionisation_energy_eV": 5.72, "bare_electron_affinity_eV": 3.2}, "film": {"formula": "BeTe", "space_group": "F-43m", "lattice_lengths_A": [5.645, 5.645, 5.645], "face": "(110)", "cells_in_the_ending": 1, "outer_planes_before_relaxing": "BeTe, BeTe at 2.0 Å", "on_the_relaxed_bare_face": "each element's outermost atom lies at a depth of 0.0 Å for Te and 0.6 Å for Be", "note": "The lattice lengths are the unstrained crystal's, and the bare levels the strained film's.", "hse06_gap_eV": 2.38, "r2scan_rvv10_gap_without_spin_orbit_coupling_eV": 2.3, "spin_orbit_coupling_included": true, "bare_ionisation_energy_eV": 5.49, "bare_electron_affinity_eV": 3.11}, "fit": "4 cells of BeTe(110) on 3 of AlInN₂(100), with [001] along [010], in 92.8 Å² and 224 atoms; the film is strained by +2.1% and +0.9% in the plane and −0.6% along its normal", "values": {"valence_offset_eV": 0.85, "conduction_offset_eV": 0.72, "work_of_separation_J_per_m2": 1.38, "shortest_distance_across_A": 1.53, "interface_dipole_eV": 0.63, "alignment": "staggered (type II), with the lower conduction edge in AlInN₂ and the higher valence edge in BeTe"}, "standard_errors": {}, "definitions": {"valence_offset_eV": "The film's valence edge less the substrate's.", "conduction_offset_eV": "The film's conduction edge less the substrate's.", "work_of_separation_J_per_m2": "The energy to part the interface into two relaxed slabs, with the film still strained.", "shortest_distance_across_A": "The shortest distance between an atom of the substrate and one of the film.", "interface_dipole_eV": "How far joining raises the film's levels against the substrate's, from where a common vacuum level puts them."}, "search": ["the learned potential PET-MAD, with D3's dispersion, relaxed 32 placings of 2 pairs of endings, and has a work of separation of 1.35 J/m² for this one", "AlInN₂ ends, before relaxing and in one cell of its face, in In₂N₂, Al₂N₂ at 1.6 Å", "BeTe ends, before relaxing and in one cell of its face, in BeTe, BeTe at 2.0 Å", "AlInN₂'s indices are on its ordered cell's axes, and its (100) is the (11-20) face of its parent wurtzite"], "other_endings": ["in the same DFT with AlInN₂ ending in Al₂N₂, In₂N₂ at 1.6 Å, which ranks 0.14 J/m² behind: valence offset +1.56 eV, conduction offset +1.43 eV, dipole +0.26 eV and work of separation 1.24 J/m², with a bare ionisation energy of 6.79 eV for AlInN₂ and Be–N nearest across (its joined cell's furthest atom, of Be, moved 0.88 Å)"], "bonding": "shortest distance across 1.53 Å (Be–N, the film's atom first); contacts within 1.17 times their covalent radii and 0.7 Å of both atoms' shortest: Be–N 3.2 per nm² at 1.53–1.62 Å, Te–N 1.1 per nm² at 2.12 Å, Be–In 1.1 per nm² at 2.49 Å, Te–In 4.3 per nm² at 2.79–3.10 Å", "structure": {"cell_A": [[0.0, 5.762, 0.0], [-16.105, 0.0, 0.0], [0.0, 0.0, 51.2]], "symbols": "Al Al N N In In N N Al Al N N In In N N Al Al N N In In N N Al Al N N In In N N Al Al N N In In N N Al Al N N In In N N Al Al N N In In N N Al Al N N In In N N Al Al N N In In N N Al Al N N In In N N Al Al N N In In N N Al Al N N In In N N Al Al N N In In N N Al Al N N In In N N Al Al N N In In N N Al Al N N In In N N Al Al N N In In N N Al Al N N In In N N Be Te Be Te Be Te Be Te Be Te Be Te Be Te Be Te Be Te Be Te Be Te Be Te Be Te Be Te Be Te Be Te Be Te Be Te Be Te Be Te Be Te Be Te Be Te Be Te Be Te Be Te Be Te Be Te Be Te Be Te Be Te Be Te Be Te Be Te Be Te Be Te Be Te Be Te Be Te Be Te", "substrate_atoms": 144, "positions_from_the_learned_potential_A": [[-7.98, 3.59, 6.92], [-10.66, 2.18, 6.91], [-6.23, 3.67, 6.6], [-8.91, 2.1, 6.6], [-10.76, 4.79, 8.19], [-8.08, 0.98, 8.19], [-8.59, 4.67, 8.31], [-5.9, 1.09, 8.31], [-8.04, 3.79, 9.94], [-10.72, 1.97, 9.94], [-6.15, 3.68, 9.89], [-8.83, 2.08, 9.9], [-10.73, 4.75, 11.56], [-8.05, 1.01, 11.56], [-8.55, 4.67, 11.56], [-5.87, 1.09, 11.56], [-8.04, 3.81, 13.2], [-10.73, 1.96, 13.2], [-6.16, 3.65, 13.2], [-8.85, 2.11, 13.2], [-10.73, 4.75, 14.84], [-8.05, 1.01, 14.84], [-8.55, 4.67, 14.84], [-5.87, 1.09, 14.84], [-8.04, 3.81, 16.49], [-10.73, 1.96, 16.49], [-6.16, 3.65, 16.49], [-8.85, 2.11, 16.49], [-10.73, 4.75, 18.13], [-8.05, 1.01, 18.13], [-8.55, 4.67, 18.13], [-5.87, 1.09, 18.13], [-8.04, 3.81, 19.78], [-10.73, 1.96, 19.78], [-6.16, 3.65, 19.78], [-8.85, 2.11, 19.78], [-10.73, 4.77, 21.4], [-8.06, 1.03, 21.46], [-8.56, 4.66, 21.47], [-5.89, 1.04, 21.33], [-8.09, 3.79, 23.13], [-10.79, 2.01, 23.07], [-6.22, 3.47, 23.13], [-8.92, 2.09, 23.19], [-10.87, 4.93, 24.7], [-7.88, 1.01, 24.74], [-8.73, 4.75, 24.74], [-5.9, 0.64, 24.31], [-2.61, 3.59, 6.92], [-5.29, 2.18, 6.91], [-0.86, 3.67, 6.6], [-3.54, 2.1, 6.6], [-5.39, 4.79, 8.19], [-2.71, 0.98, 8.19], [-3.22, 4.67, 8.31], [-0.54, 1.09, 8.31], [-2.67, 3.79, 9.94], [-5.35, 1.97, 9.94], [-0.78, 3.68, 9.89], [-3.47, 2.08, 9.9], [-5.36, 4.75, 11.56], [-2.68, 1.01, 11.56], [-3.18, 4.67, 11.56], [-0.5, 1.09, 11.56], [-2.67, 3.81, 13.2], [-5.36, 1.96, 13.2], [-0.8, 3.65, 13.2], [-3.48, 2.11, 13.2], [-5.36, 4.75, 14.84], [-2.68, 1.01, 14.84], [-3.18, 4.67, 14.84], [-0.5, 1.09, 14.84], [-2.67, 3.81, 16.49], [-5.36, 1.96, 16.49], [-0.8, 3.65, 16.49], [-3.48, 2.11, 16.49], [-5.36, 4.75, 18.13], [-2.68, 1.01, 18.13], [-3.18, 4.67, 18.13], [-0.5, 1.09, 18.13], [-2.67, 3.81, 19.78], [-5.36, 1.96, 19.78], [-0.8, 3.65, 19.78], [-3.48, 2.11, 19.78], [-5.44, 4.7, 21.5], [-2.7, 0.95, 21.37], [-3.24, 4.64, 21.39], [-0.53, 1.03, 21.29], [-2.68, 3.74, 22.95], [-5.34, 1.78, 23.01], [-0.81, 3.54, 23.02], [-3.46, 2.04, 23.07], [-5.34, 4.5, 24.8], [-2.46, 0.95, 24.61], [-3.2, 4.67, 24.54], [-0.35, 0.76, 24.31], [-13.35, 3.59, 6.92], [-16.03, 2.18, 6.91], [-11.6, 3.67, 6.6], [-14.28, 2.1, 6.6], [-0.03, 4.79, 8.19], [-13.45, 0.98, 8.19], [-13.96, 4.67, 8.31], [-11.27, 1.09, 8.31], [-13.4, 3.79, 9.94], [-16.09, 1.97, 9.94], [-11.52, 3.68, 9.89], [-14.2, 2.08, 9.9], [-16.1, 4.75, 11.56], [-13.42, 1.01, 11.56], [-13.92, 4.67, 11.56], [-11.24, 1.09, 11.56], [-13.41, 3.81, 13.2], [-16.09, 1.96, 13.2], [-11.53, 3.65, 13.2], [-14.22, 2.11, 13.2], [-16.1, 4.75, 14.84], [-13.42, 1.01, 14.84], [-13.92, 4.67, 14.84], [-11.24, 1.09, 14.84], [-13.41, 3.81, 16.49], [-16.09, 1.96, 16.49], [-11.53, 3.65, 16.49], [-14.22, 2.11, 16.49], [-16.1, 4.75, 18.13], [-13.42, 1.01, 18.13], [-13.92, 4.67, 18.13], [-11.24, 1.09, 18.13], [-13.41, 3.81, 19.78], [-16.09, 1.96, 19.78], [-11.53, 3.65, 19.78], [-14.22, 2.11, 19.78], [-0.01, 4.73, 21.44], [-13.42, 1.0, 21.41], [-13.92, 4.67, 21.44], [-11.24, 1.11, 21.45], [-13.43, 3.8, 23.08], [-0.01, 1.87, 22.89], [-11.55, 3.73, 23.11], [-14.23, 2.11, 23.02], [-0.11, 4.49, 24.83], [-14.03, 0.95, 24.77], [-13.9, 4.57, 24.8], [-11.58, 1.19, 24.69], [-6.95, 0.54, 43.98], [-4.94, 5.19, 44.6], [-4.94, 3.84, 42.56], [-6.95, 2.41, 42.49], [-6.95, 0.94, 40.51], [-4.94, 5.27, 40.53], [-4.94, 3.83, 38.55], [-6.96, 2.4, 38.55], [-6.96, 0.95, 36.57], [-4.94, 5.28, 36.57], [-4.94, 3.83, 34.59], [-6.96, 2.4, 34.59], [-6.96, 0.95, 32.6], [-4.94, 5.28, 32.6], [-4.98, 3.89, 30.59], [-6.98, 2.45, 30.64], [-6.88, 1.04, 28.67], [-4.97, 5.29, 28.6], [-2.46, 4.07, 25.72], [-6.89, 2.67, 26.77], [-10.98, 0.54, 43.98], [-8.96, 5.19, 44.6], [-8.97, 3.84, 42.56], [-10.98, 2.41, 42.49], [-10.98, 0.94, 40.51], [-8.97, 5.27, 40.53], [-8.97, 3.83, 38.55], [-10.98, 2.4, 38.55], [-10.98, 0.95, 36.57], [-8.97, 5.28, 36.57], [-8.97, 3.83, 34.59], [-10.98, 2.4, 34.59], [-10.98, 0.95, 32.6], [-8.97, 5.28, 32.6], [-8.97, 3.91, 30.52], [-10.96, 2.42, 30.55], [-11.02, 1.01, 28.55], [-8.99, 5.41, 28.43], [-8.61, 4.17, 26.22], [-11.18, 2.42, 26.36], [-15.0, 0.54, 43.98], [-12.99, 5.19, 44.6], [-12.99, 3.84, 42.56], [-15.0, 2.41, 42.49], [-15.0, 0.94, 40.51], [-12.99, 5.27, 40.53], [-12.99, 3.83, 38.55], [-15.01, 2.4, 38.55], [-15.01, 0.95, 36.57], [-12.99, 5.28, 36.57], [-12.99, 3.83, 34.59], [-15.01, 2.4, 34.59], [-15.01, 0.95, 32.6], [-12.99, 5.28, 32.6], [-12.96, 3.83, 30.59], [-14.96, 2.39, 30.7], [-14.94, 0.78, 28.88], [-12.94, 5.23, 28.51], [-13.43, 3.97, 26.22], [-14.93, 2.29, 27.06], [-2.92, 0.54, 43.98], [-0.91, 5.19, 44.6], [-0.91, 3.84, 42.56], [-2.93, 2.41, 42.49], [-2.93, 0.94, 40.51], [-0.91, 5.27, 40.53], [-0.92, 3.83, 38.55], [-2.93, 2.4, 38.55], [-2.93, 0.95, 36.57], [-0.92, 5.28, 36.57], [-0.92, 3.83, 34.59], [-2.93, 2.4, 34.59], [-2.93, 0.95, 32.6], [-0.92, 5.28, 32.6], [-0.91, 3.76, 30.72], [-2.95, 2.42, 30.71], [-2.95, 0.78, 28.94], [-0.88, 5.19, 28.78], [-0.87, 3.5, 27.01], [-2.98, 2.24, 27.03]], "relaxed_positions_A": [[-7.98, 3.59, 6.92], [-10.66, 2.18, 6.91], [-6.23, 3.67, 6.6], [-8.91, 2.1, 6.6], [-10.76, 4.79, 8.19], [-8.08, 0.98, 8.19], [-8.59, 4.67, 8.31], [-5.9, 1.09, 8.31], [-8.04, 3.79, 9.94], [-10.72, 1.97, 9.94], [-6.15, 3.68, 9.89], [-8.83, 2.08, 9.9], [-10.73, 4.75, 11.56], [-8.05, 1.01, 11.56], [-8.55, 4.67, 11.56], [-5.87, 1.09, 11.56], [-8.04, 3.81, 13.2], [-10.73, 1.96, 13.2], [-6.16, 3.65, 13.2], [-8.85, 2.11, 13.2], [-10.73, 4.75, 14.84], [-8.05, 1.01, 14.84], [-8.55, 4.67, 14.84], [-5.87, 1.09, 14.84], [-8.04, 3.81, 16.49], [-10.73, 1.96, 16.49], [-6.16, 3.65, 16.49], [-8.85, 2.11, 16.49], [-10.73, 4.75, 18.13], [-8.05, 1.01, 18.13], [-8.55, 4.67, 18.13], [-5.87, 1.09, 18.13], [-8.04, 3.81, 19.78], [-10.73, 1.96, 19.78], [-6.16, 3.65, 19.78], [-8.85, 2.11, 19.78], [-10.73, 4.76, 21.42], [-8.06, 1.04, 21.48], [-8.55, 4.66, 21.47], [-5.89, 1.04, 21.32], [-8.09, 3.79, 23.14], [-10.8, 2.01, 23.09], [-6.22, 3.46, 23.13], [-8.93, 2.09, 23.2], [-10.87, 4.92, 24.71], [-7.87, 1.01, 24.75], [-8.73, 4.76, 24.75], [-5.9, 0.62, 24.28], [-2.61, 3.59, 6.92], [-5.29, 2.18, 6.91], [-0.86, 3.67, 6.6], [-3.54, 2.1, 6.6], [-5.39, 4.79, 8.19], [-2.71, 0.98, 8.19], [-3.22, 4.67, 8.31], [-0.54, 1.09, 8.31], [-2.67, 3.79, 9.94], [-5.35, 1.97, 9.94], [-0.78, 3.68, 9.89], [-3.47, 2.08, 9.9], [-5.36, 4.75, 11.56], [-2.68, 1.01, 11.56], [-3.18, 4.67, 11.56], [-0.5, 1.09, 11.56], [-2.67, 3.81, 13.2], [-5.36, 1.96, 13.2], [-0.8, 3.65, 13.2], [-3.48, 2.11, 13.2], [-5.36, 4.75, 14.84], [-2.68, 1.01, 14.84], [-3.18, 4.67, 14.84], [-0.5, 1.09, 14.84], [-2.67, 3.81, 16.49], [-5.36, 1.96, 16.49], [-0.8, 3.65, 16.49], [-3.48, 2.11, 16.49], [-5.36, 4.75, 18.13], [-2.68, 1.01, 18.13], [-3.18, 4.67, 18.13], [-0.5, 1.09, 18.13], [-2.67, 3.81, 19.78], [-5.36, 1.96, 19.78], [-0.8, 3.65, 19.78], [-3.48, 2.11, 19.78], [-5.44, 4.7, 21.52], [-2.7, 0.96, 21.38], [-3.24, 4.64, 21.39], [-0.53, 1.03, 21.29], [-2.68, 3.74, 22.96], [-5.35, 1.78, 23.0], [-0.81, 3.54, 23.02], [-3.47, 2.04, 23.06], [-5.34, 4.49, 24.8], [-2.48, 0.95, 24.61], [-3.21, 4.65, 24.54], [-0.38, 0.76, 24.3], [-13.35, 3.59, 6.92], [-16.03, 2.18, 6.91], [-11.6, 3.67, 6.6], [-14.28, 2.1, 6.6], [-0.03, 4.79, 8.19], [-13.45, 0.98, 8.19], [-13.96, 4.67, 8.31], [-11.27, 1.09, 8.31], [-13.4, 3.79, 9.94], [-16.09, 1.97, 9.94], [-11.52, 3.68, 9.89], [-14.2, 2.08, 9.9], [-16.1, 4.75, 11.56], [-13.42, 1.01, 11.56], [-13.92, 4.67, 11.56], [-11.24, 1.09, 11.56], [-13.41, 3.81, 13.2], [-16.09, 1.96, 13.2], [-11.53, 3.65, 13.2], [-14.22, 2.11, 13.2], [-16.1, 4.75, 14.84], [-13.42, 1.01, 14.84], [-13.92, 4.67, 14.84], [-11.24, 1.09, 14.84], [-13.41, 3.81, 16.49], [-16.09, 1.96, 16.49], [-11.53, 3.65, 16.49], [-14.22, 2.11, 16.49], [-16.1, 4.75, 18.13], [-13.42, 1.01, 18.13], [-13.92, 4.67, 18.13], [-11.24, 1.09, 18.13], [-13.41, 3.81, 19.78], [-16.09, 1.96, 19.78], [-11.53, 3.65, 19.78], [-14.22, 2.11, 19.78], [-0.01, 4.73, 21.46], [-13.42, 1.0, 21.41], [-13.92, 4.66, 21.44], [-11.24, 1.11, 21.45], [-13.44, 3.8, 23.09], [-0.02, 1.87, 22.89], [-11.55, 3.73, 23.11], [-14.23, 2.11, 23.03], [-0.12, 4.49, 24.85], [-14.03, 0.95, 24.77], [-13.91, 4.57, 24.81], [-11.61, 1.18, 24.72], [-6.94, 0.54, 44.02], [-4.92, 5.18, 44.64], [-4.93, 3.84, 42.6], [-6.94, 2.4, 42.53], [-6.94, 0.94, 40.55], [-4.93, 5.27, 40.57], [-4.93, 3.82, 38.59], [-6.94, 2.39, 38.59], [-6.94, 0.94, 36.61], [-4.93, 5.27, 36.61], [-4.93, 3.82, 34.63], [-6.94, 2.39, 34.63], [-6.94, 0.94, 32.65], [-4.93, 5.27, 32.65], [-4.97, 3.87, 30.62], [-6.97, 2.44, 30.67], [-6.87, 1.03, 28.7], [-4.95, 5.28, 28.63], [-2.43, 4.07, 25.73], [-6.87, 2.67, 26.78], [-10.96, 0.54, 44.02], [-8.95, 5.18, 44.64], [-8.95, 3.84, 42.6], [-10.97, 2.4, 42.53], [-10.97, 0.94, 40.55], [-8.95, 5.27, 40.57], [-8.96, 3.82, 38.59], [-10.97, 2.39, 38.59], [-10.97, 0.94, 36.61], [-8.96, 5.27, 36.61], [-8.96, 3.82, 34.63], [-10.97, 2.39, 34.63], [-10.97, 0.94, 32.65], [-8.96, 5.27, 32.65], [-8.96, 3.89, 30.56], [-10.96, 2.41, 30.58], [-11.02, 0.97, 28.6], [-8.98, 5.4, 28.48], [-8.58, 4.19, 26.24], [-11.18, 2.42, 26.38], [-14.99, 0.54, 44.02], [-12.98, 5.18, 44.64], [-12.98, 3.84, 42.6], [-14.99, 2.4, 42.53], [-14.99, 0.94, 40.55], [-12.98, 5.27, 40.57], [-12.98, 3.82, 38.59], [-15.0, 2.39, 38.59], [-15.0, 0.94, 36.61], [-12.98, 5.27, 36.61], [-12.98, 3.82, 34.63], [-15.0, 2.39, 34.63], [-15.0, 0.94, 32.65], [-12.98, 5.27, 32.65], [-12.95, 3.82, 30.63], [-14.96, 2.38, 30.74], [-14.93, 0.78, 28.9], [-12.93, 5.21, 28.55], [-13.43, 3.97, 26.24], [-14.94, 2.26, 27.07], [-2.91, 0.54, 44.02], [-0.9, 5.18, 44.64], [-0.9, 3.84, 42.6], [-2.91, 2.4, 42.53], [-2.92, 0.94, 40.55], [-0.9, 5.27, 40.57], [-0.9, 3.82, 38.59], [-2.92, 2.39, 38.59], [-2.92, 0.94, 36.61], [-0.9, 5.27, 36.61], [-0.9, 3.82, 34.63], [-2.92, 2.39, 34.63], [-2.92, 0.94, 32.65], [-0.9, 5.27, 32.65], [-0.9, 3.76, 30.75], [-2.94, 2.4, 30.74], [-2.92, 0.77, 28.95], [-0.87, 5.17, 28.81], [-0.86, 3.5, 27.01], [-2.99, 2.23, 27.04]], "largest_force_eV_per_A": 0.065}, "notes_on_the_results": {"warnings": ["The joined cell has rearranged, moving an atom of Be in BeTe by 2.7 Å, and another search could end elsewhere.", "The crystals have begun to react or mix, and the values include that. These atoms have lost at least half of their shortest bonds to their own crystal, and are bonded to the other: 1 Be of BeTe (from Te to N)."]}, "run_times": ["structure search with the learned potential PET-MAD and D3 (224 atoms): 393 s on 16 vCPUs (Intel Xeon).", "r²SCAN+rVV10 potentials and edges of a bulk crystal in our DFT code, 2 runs (2 to 8 atoms): 4 to 5 s each on 16 vCPUs (AMD EPYC).", "HSE06 band edges of a bulk crystal in our DFT code, 2 runs (2 to 8 atoms): 6 to 9 s each on 16 vCPUs (AMD EPYC, Intel Xeon).", "r²SCAN+rVV10 relaxation of a slab in our DFT code, 5 runs (80 to 224 atoms): 80 to 1,104 s each on 16 vCPUs (AMD EPYC).", "r²SCAN+rVV10 single point of a slab in our DFT code, 5 runs (80 to 224 atoms): 68 to 493 s each on 16 vCPUs (AMD EPYC, Intel Xeon)."]}